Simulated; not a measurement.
{"material": "P4/nmm CuMnAs(100) on P-3m1 Ge₂Sb₂Te₅(0001)", "family": "metals on semiconductors and insulators", "design": {"substrate": "Ge2Sb2Te5", "film": "CuMnAs", "fit": 1}, "method": "One abrupt interface between two stoichiometric slabs in vacuum, at 0 K, with the film strained to the substrate. Indices are on the axes of each space group's standard setting. Each crystal was relaxed beforehand in r²SCAN+rVV10 in VASP. The learned potential PET-MAD ranked its faces and endings, and with D3 chose the arrangement, and but for magnetic metals and some other magnets set the film's thinning and inner displacements and each slab's far face, which DFT holds as they are. r²SCAN+rVV10 in our DFT code (PAW, 480 eV, dipole correction) relaxed up to 6 Å on each side of the interface, and the same atoms of each slab alone, for up to three pairs of endings. The values are those of the pair with the highest work of separation less the cost of its two cuts, which is the potential's less what the bare slabs gain in DFT. Band edges are those of the unstrained bulk crystals in HSE06, plus any spin–orbit shift from r²SCAN in VASP, lined up by the atoms' potentials in each slab's middle, and followed to the interface along any field there.", "check_against_measurements": {"summary": "The barriers were compared with published measurements on 249 pairs, whatever face was measured and with a pair's two barriers related by its measured gap, and were 0.45 eV off for electrons and 0.53 for holes (root mean square), with the largest misses on wide gaps. Their differences between two substrates under one metal beat predicting none, though for electrons only narrowly without the gaps of over 5 eV, but those between two metals on one substrate didn't: they were 0.44 eV off against 0.38, though 70% of those measured at 0.2 eV or more had the right sign. The works were compared with those of 62 pairs, mostly from liquid drops on ceramics or glass and then raised by 28% (the median by which the solid metals' calculated surface energies exceed their liquids' measured surface tensions), and were 0.76 J/m² too high on average, most of all on nitrides, SiC and diamond, and their differences were worse than predicting none (1.04 against 0.54 J/m²). The dipole is unchecked. Where two metals' barriers were calculated to differ by 0.65 eV or more, the measured difference was typically a third of that, so a ranking of metals is the calculation's, and may not hold in real contacts. The 25 electron barriers that were calculated at 0.6 eV or less, with 1.5 eV or more for holes, were 0.5 eV too low on average. About a fifth of the library was added after this comparison: most of its magnets, ordered alloys and semimetals, every crystal of over 24 atoms, and those with Pr, Nd or a noble gas. Eleven electron barriers with those metals, seven of them Cr's, were then 0.77 eV off, or 0.43 without Cr on BN, which was 2.2 eV too low. Three more were stopped unfinished.", "properties": {"electron barrier": {"bar": "missed, with an error in a change of substrate of 0.63 eV, against a bar of 0.40 and 1.31 for predicting no change", "least_change_taken_as_resolved": "0.65 eV"}, "hole barrier": {"bar": "missed, with an error in a change of substrate of 0.80 eV, against a bar of 0.40 and 1.71 for predicting no change", "least_change_taken_as_resolved": "0.8 eV"}}, "failed": {"a barrier's change between two metals on one substrate": "an error of 0.44 eV, against a bar of 0.40 and 0.38 for predicting no change", "work of separation": "an error in a change of 1.04 J/m², against a bar of 0.45 and 0.54 for predicting no change"}}, "known_limit": "Against measurements of liquid metals on crystals with a gap, this method's works of separation did worse than predicting no change. They are those of ideal, clean faces, and can be many times the measured ones, above all on diamond, SiC and nitrides.", "warnings": ["Spin–orbit coupling may close or invert Ge₂Sb₂Te₅'s gap, which these edges don't allow for, so they may be out by a few tenths of an eV.", "r²SCAN often makes a magnetic metal's moments too large, as it may CuMnAs's.", "Ge₂Sb₂Te₅ is a small ordered cell, which stands for a crystal whose mixed atoms are usually disordered. Its gap and band edges may differ from a random one's by a few tenths of an eV.", "Nothing tests how far the two crystals would react in time, or whether this interface could be grown. Other faces, endings or oxygen contents can give very different values."], "caution": "Some of these results are doubtful; see the notes after them.", "substrate": {"formula": "Ge2Sb2Te5", "space_group": "P-3m1", "lattice_lengths_A": [4.243, 4.243, 17.33], "face": "(0001)", "cells_in_the_ending": 1, "outer_planes_before_relaxing": "Te, Sb at 1.7 Å", "on_the_relaxed_bare_face": "each element's outermost atom lies at a depth of 0.0 Å for Te, 1.7 Å for Sb and 5.4 Å for Ge", "hse06_gap_eV": 0.33, "r2scan_rvv10_gap_without_spin_orbit_coupling_eV": 0.37, "spin_orbit_coupling_included": true, "bare_ionisation_energy_eV": 4.66, "bare_electron_affinity_eV": 4.33}, "film": {"formula": "CuMnAs", "space_group": "P4/nmm", "lattice_lengths_A": [3.777, 3.777, 6.269], "face": "(100)", "cells_in_the_ending": 1, "outer_planes_before_relaxing": "CuMnAs, CuMnAs at 1.9 Å", "on_the_relaxed_bare_face": "each element's outermost atom lies at a depth of 0.0 Å for As, 0.3 Å for Cu and 0.3 Å for Mn", "space_group_note": "The group is that without the spins. The cell was relaxed in a magnetic order of lower symmetry.", "note": "The lattice lengths are the unstrained crystal's, and the bare levels the strained film's.", "bare_work_function_eV": 4.34}, "fit": "2 cells of CuMnAs(100) on 3 of Ge₂Sb₂Te₅(0001), with [01-1] along [1-100], in 46.8 Å² and 96 atoms; the film is strained by +1.5% and −2.7% in the plane and +0.6% along its normal", "values": {"electron_barrier_eV": 0.52, "hole_barrier_eV": -0.19, "work_of_separation_J_per_m2": 0.87, "shortest_distance_across_A": 2.54, "interface_dipole_eV": -0.51}, "standard_errors": {"electron_barrier_eV": 0.2, "hole_barrier_eV": 0.2, "interface_dipole_eV": 0.2}, "definitions": {"electron_barrier_eV": "The substrate's conduction edge less the Fermi level.", "hole_barrier_eV": "The Fermi level less the substrate's valence edge.", "work_of_separation_J_per_m2": "The energy to part the interface into two relaxed slabs, with the film still strained.", "shortest_distance_across_A": "The shortest distance between an atom of the substrate and one of the film.", "interface_dipole_eV": "How far joining raises the film's levels against the substrate's, from where a common vacuum level puts them.", "standard_errors": "Rough allowances for tied endings, a field in a slab, charge in r²SCAN's bands or a semimetal's gap on the k-mesh. They aren't statistical, and leave out the method's own error."}, "search": ["the learned potential PET-MAD, with D3's dispersion, relaxed 32 placings, and has a work of separation of 1.72 J/m² for this one", "Ge₂Sb₂Te₅ ends, before relaxing and in one cell of its face, in Te, Sb at 1.7 Å", "CuMnAs ends, before relaxing and in one cell of its face, in CuMnAs, CuMnAs at 1.9 Å", "the potential has no spin, and was given Ti in place of Mn", "in the search, magnetic CuMnAs kept its bulk's structure throughout"], "other_endings": [], "bonding": "shortest distance across 2.54 Å (Cu–Te, the film's atom first); contacts within 1.17 times their covalent radii and 0.7 Å of both atoms' shortest: Cu–Te 4.3 per nm² at 2.54–2.58 Å, Mn–Te 8.6 per nm² at 2.68–2.70 Å", "magnetism": ["bulk CuMnAs is antiferromagnetic, with 4.0 µB on Mn, which came lowest from 8 collinear starts in VASP's r²SCAN before it was relaxed, by 18 meV for each magnetic atom; longer and non-collinear orders weren't tried, and the real crystal's may differ", "in our DFT code's spheres, which differ from VASP's, its magnetic atoms nearest the interface have 3.8 µB on Mn, against 4.1 µB on Mn at the bare face; inside the slab they have 3.9 µB on Mn", "CuMnAs's cells are counted as magnetic ones, and its slab's moments needn't cancel", "with spins started as in the bulk, the joined cell has −9.4 µB, and its parts −9.8"], "moments_of_the_structures_atoms_bohr_magnetons": [0.0, 0.0, 0.0, 0.0, 0.0, 0.0, 0.0, 0.0, 0.0, 0.0, 0.0, 0.0, 0.0, 0.0, 0.0, 0.0, 0.0, -0.0, 0.0, 0.0, 0.0, 0.0, 0.0, 0.0, 0.0, 0.0, 0.0, 0.0, -0.0, 0.0, 0.0, 0.0, -0.0, 0.0, -0.0, 0.07, 0.0, 0.0, 0.0, 0.0, 0.0, 0.0, 0.0, 0.0, 0.0, 0.0, 0.0, 0.0, -0.0, 0.0, 0.0, 0.0, -0.01, 0.07, -4.13, -0.01, -0.05, 3.88, -0.0, 0.0, -3.93, -0.01, -0.01, 3.92, -0.0, 0.0, -3.88, -0.0, -0.02, 3.82, -0.0, 0.02, -3.85, -0.03, -0.06, -4.13, -0.01, -0.05, 3.88, -0.0, -0.0, -3.93, -0.01, -0.01, 3.92, -0.0, 0.0, -3.89, -0.01, -0.02, 3.8, -0.0, 0.03, -3.83, -0.03, -0.07], "structure": {"cell_A": [[0.0, 7.35, 0.0], [-6.365, -3.675, 0.0], [0.0, 0.0, 60.48]], "symbols": "Te Sb Te Ge Te Ge Te Sb Te Te Sb Te Ge Te Ge Te Sb Te Te Sb Te Ge Te Ge Te Sb Te Te Sb Te Ge Te Ge Te Sb Te Te Sb Te Ge Te Ge Te Sb Te Te Sb Te Ge Te Ge Te Sb Te Mn Cu As Mn Cu As Mn Cu As Mn Cu As Mn Cu As Mn Cu As Mn Cu As Mn Cu As Mn Cu As Mn Cu As Mn Cu As Mn Cu As Mn Cu As Mn Cu As", "substrate_atoms": 54, "positions_from_the_learned_potential_A": [[-2.12, 1.23, 6.8], [-4.24, 0.0, 8.51], [-4.24, 2.45, 10.52], [-2.12, 1.22, 12.18], [-4.24, -0.0, 13.9], [-4.24, 2.45, 15.62], [-2.12, 1.22, 17.28], [-4.24, -0.0, 19.31], [-4.24, 2.45, 21.01], [-2.12, 1.22, 24.12], [-4.24, -0.0, 25.82], [-4.24, 2.45, 27.85], [-2.12, 1.22, 29.51], [-4.24, -0.0, 31.23], [-4.24, 2.45, 32.95], [-2.17, 1.25, 34.55], [-3.12, 4.91, 37.23], [-4.86, 1.04, 38.27], [-4.24, -2.45, 6.8], [-6.36, -3.67, 8.51], [-6.36, -1.22, 10.52], [-4.24, -2.45, 12.18], [0.0, 0.0, 13.9], [0.0, 2.45, 15.62], [-4.24, -2.45, 17.28], [0.0, 0.0, 19.31], [0.0, 2.45, 21.01], [-4.24, -2.45, 24.12], [0.0, 0.0, 25.82], [0.0, 2.45, 27.85], [-4.24, -2.45, 29.51], [0.0, 0.0, 31.23], [0.0, 2.45, 32.95], [-4.16, 4.89, 34.56], [-0.44, 6.24, 36.85], [-5.38, -2.06, 40.33], [-6.36, 1.23, 6.8], [-2.12, 3.68, 8.51], [-2.12, -1.22, 10.52], [-6.36, 1.22, 12.18], [-2.12, 3.67, 13.9], [-2.12, 6.12, 15.62], [-6.36, 1.22, 17.28], [-2.12, 3.67, 19.31], [-2.12, 6.12, 21.01], [-6.36, 1.22, 24.12], [-2.12, 3.67, 25.82], [-2.12, 6.12, 27.85], [-6.36, 1.22, 29.51], [-2.12, 3.67, 31.23], [-2.12, 6.12, 32.95], [-6.36, 1.24, 34.42], [-2.4, 2.08, 37.35], [-2.13, 3.55, 40.35], [-3.5, 4.86, 53.68], [-2.99, 2.06, 53.68], [-2.24, -0.31, 53.68], [-0.89, 5.7, 51.78], [-4.58, 2.98, 51.78], [-2.15, 3.52, 51.78], [-3.5, 4.86, 49.88], [-2.99, 2.06, 49.88], [-2.24, -0.31, 49.88], [-0.89, 5.7, 47.98], [-4.58, 2.98, 47.98], [-2.15, 3.52, 47.98], [-3.5, 4.86, 46.08], [-2.99, 2.06, 46.08], [-2.24, -0.31, 46.08], [-0.89, 5.7, 44.18], [-4.58, 2.98, 44.18], [-2.15, 3.52, 44.18], [-3.5, 4.86, 42.28], [-2.99, 2.06, 42.28], [-2.24, -0.31, 42.28], [-0.32, 3.02, 53.68], [-6.18, -3.45, 53.68], [-5.43, 1.53, 53.68], [-4.07, 0.19, 51.78], [-1.4, 1.15, 51.78], [-5.34, -1.99, 51.78], [-0.32, 3.02, 49.88], [-6.18, -3.45, 49.88], [-5.43, 1.53, 49.88], [-4.07, 0.19, 47.98], [-1.4, 1.15, 47.98], [-5.34, -1.99, 47.98], [-0.32, 3.02, 46.08], [-6.18, -3.45, 46.08], [-5.43, 1.53, 46.08], [-4.07, 0.19, 44.18], [-1.4, 1.15, 44.18], [-5.34, -1.99, 44.18], [-0.32, 3.02, 42.28], [-6.18, -3.45, 42.28], [-5.43, 1.53, 42.28]], "relaxed_positions_A": [[-2.12, 1.23, 6.8], [-4.24, 0.0, 8.51], [-4.24, 2.45, 10.52], [-2.12, 1.22, 12.18], [-4.24, 0.0, 13.9], [-4.24, 2.45, 15.62], [-2.12, 1.22, 17.28], [-4.24, 0.0, 19.31], [-4.24, 2.45, 21.01], [-2.12, 1.22, 24.12], [-4.24, 0.0, 25.82], [-4.24, 2.45, 27.85], [-2.12, 1.22, 29.51], [-4.24, 0.0, 31.23], [-4.24, 2.45, 32.95], [-2.19, 1.25, 34.6], [-3.12, 4.91, 37.27], [-4.87, 1.06, 38.27], [-4.24, -2.45, 6.8], [-6.36, -3.67, 8.51], [-6.36, -1.22, 10.52], [-4.24, -2.45, 12.18], [0.0, 0.0, 13.9], [0.0, 2.45, 15.62], [-4.24, -2.45, 17.28], [0.0, 0.0, 19.31], [0.0, 2.45, 21.01], [-4.24, -2.45, 24.12], [0.0, 0.0, 25.82], [0.0, 2.45, 27.85], [-4.24, -2.45, 29.51], [0.0, 0.0, 31.23], [0.0, 2.45, 32.95], [-4.17, 4.88, 34.61], [-0.46, 6.24, 36.86], [-5.39, -2.1, 40.39], [-6.36, 1.23, 6.8], [-2.12, 3.68, 8.51], [-2.12, -1.22, 10.52], [-6.36, 1.22, 12.18], [-2.12, 3.67, 13.9], [-2.12, 6.12, 15.62], [-6.36, 1.22, 17.28], [-2.12, 3.67, 19.31], [-2.12, 6.12, 21.01], [-6.36, 1.22, 24.12], [-2.12, 3.67, 25.82], [-2.12, 6.12, 27.85], [-6.36, 1.22, 29.51], [-2.12, 3.67, 31.23], [-2.12, 6.12, 32.95], [-6.37, 1.24, 34.43], [-2.4, 2.1, 37.41], [-2.1, 3.56, 40.42], [-3.5, 4.86, 53.62], [-2.99, 2.07, 53.62], [-2.24, -0.3, 53.62], [-0.89, 5.71, 51.72], [-4.58, 2.99, 51.72], [-2.15, 3.53, 51.72], [-3.5, 4.86, 49.82], [-2.99, 2.07, 49.82], [-2.24, -0.3, 49.82], [-0.89, 5.71, 47.92], [-4.58, 2.99, 47.92], [-2.15, 3.53, 47.92], [-3.49, 4.87, 46.04], [-2.99, 2.07, 46.03], [-2.24, -0.31, 46.04], [-0.89, 5.71, 44.07], [-4.58, 2.97, 44.14], [-2.14, 3.54, 44.18], [-3.53, 4.88, 42.29], [-3.02, 2.02, 42.27], [-2.25, -0.28, 42.26], [-0.32, 3.03, 53.62], [-6.17, -3.44, 53.62], [-5.42, 1.54, 53.62], [-4.07, 0.2, 51.72], [-1.4, 1.15, 51.72], [-5.33, -1.98, 51.72], [-0.32, 3.03, 49.82], [-6.17, -3.44, 49.82], [-5.42, 1.54, 49.82], [-4.07, 0.2, 47.92], [-1.4, 1.15, 47.92], [-5.33, -1.98, 47.92], [-0.31, 3.04, 46.04], [-6.18, -3.45, 46.04], [-5.42, 1.52, 46.04], [-4.07, 0.2, 44.08], [-1.41, 1.14, 44.14], [-5.33, -1.98, 44.2], [-0.27, 3.0, 42.31], [-6.23, -3.54, 42.29], [-5.4, 1.54, 42.27]], "largest_force_eV_per_A": 0.073}, "notes_on_the_results": {"warnings": ["The Fermi level has reached r²SCAN's own valence band, whose carriers hold it back, so the barriers are less sure. The edges are read just behind the relaxed atoms.", "A negative barrier's size isn't reliable, since the edges were corrected after the charge had settled, and the k-mesh misses the band's extremum. It means that there is little or no barrier, and that the other is about the gap.", "The joined cell has rearranged, moving an atom of Te in Ge₂Sb₂Te₅ by 3.3 Å, and another search could end elsewhere.", "The crystals have begun to react or mix, and the values include that. These atoms have lost at least half of their shortest bonds to their own crystal, and are bonded to the other: 1 Te of Ge₂Sb₂Te₅ (from Sb to Cu)."]}, "run_times": ["structure search with the learned potential PET-MAD and D3 (96 atoms): 299 s on 16 vCPUs (AMD EPYC).", "r²SCAN+rVV10 potentials and edges of a bulk crystal in our DFT code (9 atoms): 9 s on 16 vCPUs (AMD EPYC).", "HSE06 band edges of a bulk crystal in our DFT code (9 atoms): 17 s on 16 vCPUs (AMD EPYC).", "r²SCAN+rVV10 relaxation of a slab in our DFT code, 3 runs (42 to 96 atoms): 53 to 2,460 s each on 16 vCPUs (AMD EPYC).", "r²SCAN+rVV10 single point of a slab in our DFT code (96 atoms): 916 s on 60 vCPUs (Intel Xeon).", "r²SCAN+rVV10 single point of a slab in our DFT code, 2 runs (42 to 54 atoms): 141 to 289 s each on 16 vCPUs (AMD EPYC, Intel Xeon)."]}